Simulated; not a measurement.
{"material": "R32 Ni₃Se₂(10-11) on I4₁/amd ZrSiO₄(110)", "family": "metals on semiconductors and insulators", "design": {"substrate": "ZrSiO4", "film": "Ni3Se2", "fit": 1}, "method": "One abrupt interface between two stoichiometric slabs in vacuum, at 0 K, with the film strained to the substrate. Indices are on the axes of each space group's standard setting. Each crystal was relaxed beforehand in r²SCAN+rVV10 in VASP. The learned potential PET-MAD ranked its faces and endings, and with D3 chose the arrangement, and but for magnetic metals and some other magnets set the film's thinning and inner displacements and each slab's far face, which DFT holds as they are. r²SCAN+rVV10 in our DFT code (PAW, 480 eV, dipole correction) relaxed up to 6 Å on each side of the interface, and the same atoms of each slab alone, for up to three pairs of endings. The values are those of the pair with the highest work of separation less the cost of its two cuts, which is the potential's less what the bare slabs gain in DFT. Band edges are those of the unstrained bulk crystals in HSE06, plus any spin–orbit shift from r²SCAN in VASP, lined up by the atoms' potentials in each slab's middle, and followed to the interface along any field there.", "check_against_measurements": {"summary": "The barriers were compared with published measurements on 249 pairs, whatever face was measured and with a pair's two barriers related by its measured gap, and were 0.45 eV off for electrons and 0.53 for holes (root mean square), with the largest misses on wide gaps. Their differences between two substrates under one metal beat predicting none, though for electrons only narrowly without the gaps of over 5 eV, but those between two metals on one substrate didn't: they were 0.44 eV off against 0.38, though 70% of those measured at 0.2 eV or more had the right sign. The works were compared with those of 62 pairs, mostly from liquid drops on ceramics or glass and then raised by 28% (the median by which the solid metals' calculated surface energies exceed their liquids' measured surface tensions), and were 0.76 J/m² too high on average, most of all on nitrides, SiC and diamond, and their differences were worse than predicting none (1.04 against 0.54 J/m²). The dipole is unchecked. Where two metals' barriers were calculated to differ by 0.65 eV or more, the measured difference was typically a third of that, so a ranking of metals is the calculation's, and may not hold in real contacts. The 25 electron barriers that were calculated at 0.6 eV or less, with 1.5 eV or more for holes, were 0.5 eV too low on average. About a fifth of the library was added after this comparison: most of its magnets, ordered alloys and semimetals, every crystal of over 24 atoms, and those with Pr, Nd or a noble gas. Eleven electron barriers with those metals, seven of them Cr's, were then 0.77 eV off, or 0.43 without Cr on BN, which was 2.2 eV too low. Three more were stopped unfinished.", "properties": {"electron barrier": {"bar": "missed, with an error in a change of substrate of 0.63 eV, against a bar of 0.40 and 1.31 for predicting no change", "least_change_taken_as_resolved": "0.65 eV"}, "hole barrier": {"bar": "missed, with an error in a change of substrate of 0.80 eV, against a bar of 0.40 and 1.71 for predicting no change", "least_change_taken_as_resolved": "0.8 eV"}}, "failed": {"a barrier's change between two metals on one substrate": "an error of 0.44 eV, against a bar of 0.40 and 0.38 for predicting no change", "work of separation": "an error in a change of 1.04 J/m², against a bar of 0.45 and 0.54 for predicting no change"}}, "known_limit": "Against measurements of liquid metals on crystals with a gap, this method's works of separation did worse than predicting no change. They are those of ideal, clean faces, and can be many times the measured ones, above all on diamond, SiC and nitrides.", "warnings": ["Nothing tests how far the two crystals would react in time, or whether this interface could be grown. Other faces, endings or oxygen contents can give very different values."], "substrate": {"formula": "ZrSiO4", "space_group": "I4_1/amd", "lattice_lengths_A": [6.605, 6.605, 5.99], "face": "(110)", "cells_in_the_ending": 1, "outer_planes_before_relaxing": "O₂, ZrSi at 0.9 Å, O₂ at 1.7 Å, O₂ at 2.3 Å", "on_the_relaxed_bare_face": "each element's outermost atom lies at a depth of 0.0 Å for O, 0.8 Å for Si and 1.0 Å for Zr", "hse06_gap_eV": 6.49, "r2scan_rvv10_gap_without_spin_orbit_coupling_eV": 5.27, "spin_orbit_coupling_included": true, "bare_ionisation_energy_eV": 9.27, "bare_electron_affinity_eV": 2.78}, "film": {"formula": "Ni3Se2", "space_group": "R32", "lattice_lengths_A": [5.96, 5.96, 7.173], "face": "(10-11)", "cells_in_the_ending": 1, "outer_planes_before_relaxing": "NiSe, Ni at 1.1 Å, NiSe at 2.1 Å", "on_the_relaxed_bare_face": "each element's outermost atom lies at a depth of 0.0 Å for Se and 0.3 Å for Ni", "note": "The lattice lengths are the unstrained crystal's, and the bare levels the strained film's.", "bare_work_function_eV": 4.64}, "fit": "5 cells of Ni₃Se₂(10-11) on 3 of ZrSiO₄(110), with [1-210] along [001], in 83.9 Å² and 219 atoms; the film is strained by +0.5% and −4.9% in the plane and +2.3% along its normal", "values": {"electron_barrier_eV": 1.85, "hole_barrier_eV": 4.64, "work_of_separation_J_per_m2": 0.33, "shortest_distance_across_A": 2.07, "interface_dipole_eV": 0.02}, "standard_errors": {}, "definitions": {"electron_barrier_eV": "The substrate's conduction edge less the Fermi level.", "hole_barrier_eV": "The Fermi level less the substrate's valence edge.", "work_of_separation_J_per_m2": "The energy to part the interface into two relaxed slabs, with the film still strained.", "shortest_distance_across_A": "The shortest distance between an atom of the substrate and one of the film.", "interface_dipole_eV": "How far joining raises the film's levels against the substrate's, from where a common vacuum level puts them."}, "search": ["the learned potential PET-MAD, with D3's dispersion, relaxed 32 placings, and has a work of separation of 0.57 J/m² for this one", "ZrSiO₄ ends, before relaxing and in one cell of its face, in O₂, ZrSi at 0.9 Å, O₂ at 1.7 Å, O₂ at 2.3 Å", "Ni₃Se₂ ends, before relaxing and in one cell of its face, in NiSe, Ni at 1.1 Å, NiSe at 2.1 Å", "Ni₃Se₂ is chiral, and the search may have laid it in either hand"], "other_endings": [], "bonding": "shortest distance across 2.07 Å (Ni–O, the film's atom first); contacts within 1.17 times their covalent radii and 0.7 Å of both atoms' shortest: Ni–O 3.6 per nm² at 2.07–2.15 Å, Se–Zr 2.4 per nm² at 2.98–3.12 Å", "structure": {"cell_A": [[3.233, 5.042, 0.0], [-13.412, 5.042, 0.0], [0.0, 0.0, 44.8]], "symbols": "O O Zr Si O O O O Zr Si O O O O Zr Si O O O O Zr Si O O O O Zr Si O O O O Zr Si O O O O Zr Si O O O O Zr Si O O O O Zr Si O O O O Zr Si O O O O Zr Si O O O O Zr Si O O O O Zr Si O O O O Zr Si O O O O Zr Si O O O O Zr Si O O O O Zr Si O O O O Zr Si O O O O Zr Si O O O O Zr Si O O O O Zr Si O O O O Zr Si O O O O Zr Si O O O O Zr Si O O Se Ni Ni Ni Se Se Ni Ni Ni Se Se Ni Ni Ni Se Se Ni Ni Ni Se Se Ni Ni Ni Se Se Ni Ni Ni Se Se Ni Ni Ni Se Se Ni Ni Ni Se Se Ni Ni Ni Se Se Ni Ni Ni Se Se Ni Ni Ni Se Se Ni Ni Ni Se Se Ni Ni Ni Se Se Ni Ni Ni Se Se Ni Ni Ni Se", "substrate_atoms": 144, "positions_from_the_learned_potential_A": [[-3.67, 6.14, 6.86], [-8.81, 8.98, 6.84], [-10.64, 5.04, 7.89], [-9.02, 7.56, 7.65], [-4.83, 7.28, 8.59], [-7.68, 7.86, 8.6], [-6.54, 5.46, 9.29], [-9.19, 4.63, 9.3], [-6.25, 7.56, 10.12], [-0.0, 0.0, 10.14], [-8.0, 6.4, 11.0], [-7.72, 3.68, 11.0], [-7.27, 8.72, 11.6], [-5.23, 6.41, 11.6], [-9.02, 7.56, 12.47], [-10.64, 5.04, 12.47], [-11.94, 4.6, 13.33], [-3.79, 5.48, 13.33], [-4.94, 8.0, 13.94], [-7.55, 7.12, 13.94], [-13.41, 5.04, 14.8], [-6.25, 7.56, 14.8], [-9.63, 3.89, 15.66], [-6.1, 6.2, 15.66], [-3.33, 6.2, 16.27], [-9.17, 8.93, 16.27], [-5.09, 5.04, 17.14], [-9.02, 7.56, 17.14], [-4.78, 7.12, 18.0], [-7.72, 8.0, 18.0], [-6.56, 5.48, 18.61], [-9.17, 4.6, 18.61], [-6.25, 7.56, 19.47], [-13.41, 5.04, 19.47], [-8.0, 6.39, 20.39], [-7.71, 3.68, 20.34], [-7.27, 8.72, 21.02], [-5.18, 6.39, 20.94], [-9.02, 7.56, 21.85], [-10.65, 5.04, 21.88], [-11.96, 4.6, 22.77], [-3.73, 5.47, 22.69], [-4.89, 7.96, 23.23], [-7.58, 7.26, 23.45], [-7.74, 5.05, 24.04], [-6.13, 7.53, 24.23], [-9.11, 3.86, 25.16], [-6.11, 6.04, 24.87], [-9.22, 6.14, 6.86], [-0.95, 3.94, 6.84], [0.46, 5.04, 7.89], [-1.16, 2.52, 7.65], [-10.37, 7.28, 8.59], [0.18, 2.82, 8.6], [-12.09, 5.46, 9.29], [1.9, 4.63, 9.3], [1.62, 2.52, 10.12], [-2.32, 5.04, 10.14], [-0.14, 1.36, 11.0], [-10.04, 8.72, 11.0], [0.6, 3.68, 11.6], [-10.78, 6.41, 11.6], [-1.16, 2.52, 12.47], [0.46, 5.04, 12.47], [-0.85, 4.6, 13.33], [-9.33, 5.48, 13.33], [-10.49, 8.0, 13.94], [0.31, 2.08, 13.94], [-2.32, 5.04, 14.8], [1.62, 2.52, 14.8], [1.47, 3.89, 15.66], [-11.65, 6.2, 15.66], [-8.88, 6.2, 16.27], [-1.3, 3.89, 16.27], [-10.64, 5.04, 17.14], [-1.16, 2.52, 17.14], [-10.33, 7.12, 18.0], [0.15, 2.96, 18.0], [-12.11, 5.48, 18.61], [1.93, 4.6, 18.61], [1.62, 2.52, 19.47], [-2.32, 5.04, 19.47], [-0.16, 1.37, 20.33], [-10.05, 8.74, 20.39], [0.54, 3.7, 20.92], [-10.79, 6.41, 21.03], [-1.19, 2.52, 21.77], [0.41, 5.04, 21.78], [-0.86, 4.62, 22.7], [-9.32, 5.47, 22.75], [-10.46, 7.86, 23.47], [0.3, 2.06, 23.12], [3.06, 4.99, 24.05], [1.46, 2.53, 24.17], [1.34, 4.0, 24.78], [-12.24, 6.28, 25.15], [-1.35, 1.09, 6.86], [-6.5, 3.94, 6.84], [-5.09, 5.04, 7.89], [-3.47, 7.56, 7.65], [-2.51, 2.24, 8.59], [-5.36, 2.82, 8.6], [-0.99, 5.46, 9.29], [-3.65, 4.63, 9.3], [-3.93, 2.52, 10.12], [-7.87, 5.04, 10.14], [-2.45, 6.4, 11.0], [-2.18, 3.68, 11.0], [-4.95, 3.68, 11.6], [-2.91, 1.36, 11.6], [-3.47, 7.56, 12.47], [-5.09, 5.04, 12.47], [-6.39, 4.6, 13.33], [1.76, 5.48, 13.33], [-2.63, 2.96, 13.94], [-5.24, 2.08, 13.94], [-7.86, 5.04, 14.8], [-3.93, 2.52, 14.8], [-4.08, 3.89, 15.66], [-0.55, 6.2, 15.66], [-1.01, 1.15, 16.27], [-6.85, 3.89, 16.27], [0.46, 5.04, 17.14], [-6.71, 2.52, 17.14], [-2.46, 2.08, 18.0], [-5.4, 2.96, 18.0], [-1.01, 5.48, 18.61], [-3.62, 4.6, 18.61], [-3.93, 2.52, 19.47], [-7.86, 5.04, 19.47], [-2.44, 6.4, 20.36], [-2.19, 3.69, 20.36], [-4.9, 3.65, 20.99], [-2.96, 1.39, 20.98], [-6.67, 2.52, 21.78], [-5.02, 5.04, 21.8], [-6.37, 4.61, 22.61], [1.75, 5.47, 22.6], [-2.56, 2.92, 23.42], [-5.25, 2.14, 23.41], [-2.26, 5.06, 24.14], [-3.92, 2.58, 24.29], [-3.96, 4.04, 25.03], [-0.66, 6.24, 25.16], [0.43, 2.59, 37.96], [-2.98, 3.78, 37.63], [-1.53, 2.05, 36.76], [-0.1, 5.72, 35.64], [-1.81, 4.08, 35.62], [0.41, 2.69, 33.56], [-2.87, 3.9, 33.53], [-1.53, 2.09, 32.46], [-0.09, 5.69, 31.36], [-1.81, 4.1, 31.32], [0.43, 2.7, 29.25], [-2.82, 3.86, 29.2], [-1.46, 2.15, 28.08], [0.84, 1.55, 27.12], [-1.7, 4.12, 26.92], [-3.55, 1.59, 37.96], [-6.96, 2.78, 37.63], [-2.27, 6.08, 36.76], [-4.08, 4.71, 35.64], [-5.78, 3.07, 35.62], [-3.57, 1.68, 33.56], [-6.84, 2.9, 33.53], [-2.27, 6.13, 32.46], [-4.05, 4.65, 31.37], [-5.79, 3.07, 31.31], [-3.59, 1.68, 29.2], [-6.87, 2.83, 29.18], [-2.31, 6.09, 28.03], [-0.03, 5.77, 27.02], [-6.02, 3.07, 26.96], [-4.29, 5.62, 37.96], [-7.7, 6.81, 37.63], [-6.25, 5.07, 36.76], [-8.06, 3.7, 35.64], [-6.53, 7.11, 35.62], [-4.31, 5.71, 33.56], [-7.58, 6.93, 33.53], [-6.25, 5.12, 32.46], [-8.0, 3.62, 31.41], [-6.5, 7.12, 31.39], [-4.29, 5.6, 29.18], [-7.57, 6.91, 29.39], [-6.28, 5.05, 28.15], [-4.04, 4.4, 26.99], [-6.64, 7.14, 27.3], [-8.26, 4.61, 37.96], [-11.67, 5.8, 37.63], [-10.22, 4.06, 36.76], [-8.8, 7.74, 35.64], [-10.5, 6.1, 35.62], [-8.29, 4.7, 33.56], [-11.56, 5.92, 33.53], [-10.22, 4.11, 32.46], [-8.76, 7.69, 31.44], [-10.49, 6.13, 31.38], [-8.24, 4.66, 29.36], [-11.51, 5.98, 29.31], [-10.23, 4.14, 28.34], [-8.2, 3.68, 27.07], [-10.34, 6.15, 27.25], [-9.01, 8.64, 37.96], [1.0, 4.79, 37.63], [-10.97, 8.1, 36.76], [0.64, 1.68, 35.64], [2.17, 5.09, 35.62], [-9.03, 8.74, 33.56], [1.11, 4.91, 33.53], [-10.97, 8.14, 32.46], [0.66, 1.66, 31.39], [2.14, 5.13, 31.32], [-9.02, 8.79, 29.41], [1.11, 4.98, 29.18], [-10.94, 8.21, 28.22], [-8.78, 7.72, 27.34], [2.23, 5.17, 27.08]], "relaxed_positions_A": [[-3.67, 6.14, 6.86], [-8.81, 8.98, 6.84], [-10.64, 5.04, 7.89], [-9.02, 7.56, 7.65], [-4.83, 7.28, 8.59], [-7.68, 7.86, 8.6], [-6.54, 5.46, 9.29], [-9.19, 4.63, 9.3], [-6.25, 7.56, 10.12], [-0.0, 0.0, 10.14], [-8.0, 6.4, 11.0], [-7.72, 3.68, 11.0], [-7.27, 8.72, 11.6], [-5.23, 6.41, 11.6], [-9.02, 7.56, 12.47], [-10.64, 5.04, 12.47], [-11.94, 4.6, 13.33], [-3.79, 5.48, 13.33], [-4.94, 8.0, 13.94], [-7.55, 7.12, 13.94], [-13.41, 5.04, 14.8], [-6.25, 7.56, 14.8], [-9.63, 3.89, 15.66], [-6.1, 6.2, 15.66], [-3.33, 6.2, 16.27], [-9.17, 8.93, 16.27], [-5.09, 5.04, 17.14], [-9.02, 7.56, 17.14], [-4.78, 7.12, 18.0], [-7.72, 8.0, 18.0], [-6.56, 5.48, 18.61], [-9.17, 4.6, 18.61], [-6.25, 7.56, 19.47], [-13.41, 5.04, 19.47], [-8.01, 6.41, 20.35], [-7.71, 3.67, 20.32], [-7.28, 8.73, 20.98], [-5.2, 6.39, 20.92], [-9.03, 7.56, 21.86], [-10.66, 5.04, 21.86], [-11.96, 4.59, 22.75], [-3.72, 5.48, 22.66], [-4.89, 7.94, 23.21], [-7.58, 7.25, 23.38], [-7.77, 5.04, 24.03], [-6.16, 7.54, 24.2], [-9.18, 3.89, 25.08], [-6.15, 6.05, 24.83], [-9.22, 6.14, 6.86], [-0.95, 3.94, 6.84], [0.46, 5.04, 7.89], [-1.16, 2.52, 7.65], [-10.37, 7.28, 8.59], [0.18, 2.82, 8.6], [-12.09, 5.46, 9.29], [1.9, 4.63, 9.3], [1.62, 2.52, 10.12], [-2.32, 5.04, 10.14], [-0.14, 1.36, 11.0], [-10.04, 8.72, 11.0], [0.6, 3.68, 11.6], [-10.78, 6.41, 11.6], [-1.16, 2.52, 12.47], [0.46, 5.04, 12.47], [-0.85, 4.6, 13.33], [-9.33, 5.48, 13.33], [-10.49, 8.0, 13.94], [0.31, 2.08, 13.94], [-2.32, 5.04, 14.8], [1.62, 2.52, 14.8], [1.47, 3.89, 15.66], [-11.65, 6.2, 15.66], [-8.88, 6.2, 16.27], [-1.3, 3.89, 16.27], [-10.64, 5.04, 17.14], [-1.16, 2.52, 17.14], [-10.33, 7.12, 18.0], [0.15, 2.96, 18.0], [-12.11, 5.48, 18.61], [1.93, 4.6, 18.61], [1.62, 2.52, 19.47], [-2.32, 5.04, 19.47], [-0.17, 1.38, 20.3], [-10.05, 8.73, 20.36], [0.56, 3.7, 20.89], [-10.81, 6.41, 21.0], [-1.19, 2.52, 21.78], [0.42, 5.04, 21.77], [-0.86, 4.61, 22.68], [-9.32, 5.48, 22.69], [-10.44, 7.85, 23.46], [0.32, 2.05, 23.09], [3.06, 5.01, 24.07], [1.47, 2.54, 24.15], [1.33, 4.03, 24.7], [-12.26, 6.32, 25.15], [-1.35, 1.09, 6.86], [-6.5, 3.94, 6.84], [-5.09, 5.04, 7.89], [-3.47, 7.56, 7.65], [-2.51, 2.24, 8.59], [-5.36, 2.82, 8.6], [-0.99, 5.46, 9.29], [-3.65, 4.63, 9.3], [-3.93, 2.52, 10.12], [-7.87, 5.04, 10.14], [-2.45, 6.4, 11.0], [-2.18, 3.68, 11.0], [-4.95, 3.68, 11.6], [-2.91, 1.36, 11.6], [-3.47, 7.56, 12.47], [-5.09, 5.04, 12.47], [-6.39, 4.6, 13.33], [1.76, 5.48, 13.33], [-2.63, 2.96, 13.94], [-5.24, 2.08, 13.94], [-7.86, 5.04, 14.8], [-3.93, 2.52, 14.8], [-4.08, 3.89, 15.66], [-0.55, 6.2, 15.66], [-1.01, 1.15, 16.27], [-6.85, 3.89, 16.27], [0.46, 5.04, 17.14], [-6.71, 2.52, 17.14], [-2.46, 2.08, 18.0], [-5.4, 2.96, 18.0], [-1.01, 5.48, 18.61], [-3.62, 4.6, 18.61], [-3.93, 2.52, 19.47], [-7.86, 5.04, 19.47], [-2.45, 6.41, 20.33], [-2.18, 3.68, 20.33], [-4.89, 3.66, 20.95], [-2.97, 1.39, 20.96], [-6.67, 2.51, 21.79], [-5.03, 5.04, 21.8], [-6.38, 4.59, 22.59], [1.77, 5.48, 22.56], [-2.55, 2.91, 23.4], [-5.24, 2.15, 23.37], [-2.24, 5.07, 24.16], [-3.92, 2.59, 24.28], [-3.93, 4.05, 25.01], [-0.68, 6.25, 25.14], [0.51, 2.55, 38.0], [-2.9, 3.74, 37.67], [-1.45, 2.0, 36.81], [-0.03, 5.67, 35.69], [-1.73, 4.04, 35.66], [0.48, 2.64, 33.61], [-2.79, 3.86, 33.57], [-1.45, 2.05, 32.5], [-0.02, 5.65, 31.4], [-1.75, 4.06, 31.36], [0.47, 2.68, 29.3], [-2.79, 3.83, 29.24], [-1.43, 2.12, 28.11], [0.87, 1.53, 27.19], [-1.63, 4.1, 26.91], [-3.47, 1.54, 38.0], [-6.88, 2.73, 37.67], [-2.19, 6.03, 36.81], [-4.0, 4.66, 35.69], [-5.71, 3.03, 35.66], [-3.49, 1.63, 33.61], [-6.76, 2.85, 33.57], [-2.19, 6.08, 32.5], [-3.97, 4.62, 31.42], [-5.7, 3.04, 31.38], [-3.54, 1.64, 29.25], [-6.77, 2.8, 29.28], [-2.27, 6.05, 28.09], [0.01, 5.75, 27.11], [-5.94, 3.04, 27.01], [-4.21, 5.57, 38.0], [-7.62, 6.76, 37.67], [-6.17, 5.02, 36.81], [-7.98, 3.65, 35.69], [-6.45, 7.06, 35.66], [-4.23, 5.66, 33.61], [-7.51, 6.88, 33.57], [-6.17, 5.07, 32.5], [-7.93, 3.58, 31.47], [-6.43, 7.08, 31.44], [-4.23, 5.58, 29.25], [-7.5, 6.87, 29.43], [-6.2, 5.03, 28.2], [-3.98, 4.4, 27.06], [-6.55, 7.12, 27.33], [-8.19, 4.56, 38.0], [-11.6, 5.75, 37.67], [-10.15, 4.02, 36.81], [-8.72, 7.69, 35.69], [-10.42, 6.05, 35.66], [-8.21, 4.66, 33.61], [-11.48, 5.87, 33.57], [-10.15, 4.06, 32.5], [-8.69, 7.64, 31.48], [-10.43, 6.09, 31.41], [-8.17, 4.63, 29.42], [-11.47, 5.96, 29.34], [-10.18, 4.11, 28.4], [-8.11, 3.64, 27.25], [-10.3, 6.11, 27.24], [-8.93, 8.6, 38.0], [1.07, 4.74, 37.67], [-10.89, 8.05, 36.81], [0.72, 1.64, 35.69], [2.24, 5.04, 35.66], [-8.95, 8.69, 33.61], [1.19, 4.87, 33.57], [-10.89, 8.1, 32.5], [0.73, 1.62, 31.43], [2.21, 5.09, 31.38], [-8.97, 8.77, 29.46], [1.16, 4.94, 29.26], [-10.9, 8.18, 28.25], [-8.71, 7.66, 27.41], [2.26, 5.14, 27.08]], "largest_force_eV_per_A": 0.053}, "run_times": ["structure search with the learned potential PET-MAD and D3 (219 atoms): 530 s on 16 vCPUs (Intel Xeon).", "r²SCAN+rVV10 potentials and edges of a bulk crystal in our DFT code (12 atoms): 5 s on 16 vCPUs (AMD EPYC).", "HSE06 band edges of a bulk crystal in our DFT code (12 atoms): 9 s on 16 vCPUs (AMD EPYC).", "r²SCAN+rVV10 relaxation of a slab in our DFT code, 3 runs (75 to 219 atoms): 216 to 2,157 s each on 16 vCPUs (AMD EPYC, Intel Xeon).", "r²SCAN+rVV10 single point of a slab in our DFT code, 3 runs (75 to 219 atoms): 106 to 553 s each on 16 vCPUs (AMD EPYC, Intel Xeon)."]}